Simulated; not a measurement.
{"formula": "Ra2YO3Cl", "space_group": "P4/nmm", "property": "Bader charges", "method": {"name": "r²SCAN, with Bader's analysis of the density", "program": "our DFT code", "known_error": "In our tests on over 100 crystals, our DFT code's and VASP's mean charges of an element differed by 0.01 e in the median, and by about 0.3 e at most, in perchlorates, where our DFT code's match a calculation with all the electrons."}, "notes": ["A Bader charge is not an oxidation state: in a salt it's usually smaller, and in an alloy it also counts how the atoms share the space.", "Our own script averages the atoms' charges, and gives any maximum of the density on a bond between two like atoms of a non-metal or metalloid to those atoms.", "The values leave out spin–orbit coupling.", "The remaining notes are on the crystal's structure and ground state.", "Nearly all the compounds of Ra from which the hull is built are copies of like elements' compounds, so a missing competing phase is likelier than usual.", "The gap in r²SCAN is typically 20 to 30% too narrow, by our tests."], "values": {"mean_charges_e": {"Ra": 1.58, "Y": 2.13, "O": -1.48, "Cl": -0.84}, "mean_basin_volumes_Å3": {"Ra": 28.6, "Y": 12.7, "O": 16.6, "Cl": 31.6}}, "structure": {"origin_choice": 2, "cell": {"a": 4.453, "c": 15.28}, "sites": [["Ra", "2c", 0.25, 0.25, 0.0953], ["Ra", "2c", 0.25, 0.25, 0.3532], ["Y", "2c", 0.25, 0.25, 0.7822], ["O", "2c", 0.25, 0.25, 0.9225], ["O", "4f", 0.75, 0.25, 0.2395], ["Cl", "2c", 0.25, 0.25, 0.5773]], "relaxed_in": "r²SCAN", "starting_structure": "a guess, made by putting other elements into another crystal's structure, with its cell estimated from like compounds, by learned potentials and a fit to DFT's volumes"}, "ground_state": {"method": "r²SCAN", "program": "our DFT code", "energy_above_hull_meV_per_atom": 0, "magnetic_order": "none"}, "run_times": {"this_property": ["Our DFT code, r²SCAN single point with Bader charges (14 atoms, 144 k-points): 44 s on 4 vCPUs (Intel Xeon)."]}}